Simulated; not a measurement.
{"property": "segregation of a dopant, solute or vacancy to a planar fault", "host": "TiN", "host_structure": "rock-salt", "fault": "coherent twin boundary through the cations on (1 1 1)", "guest": "Sc on a site of Ti", "series": ["Guests on sites of Ti at the coherent twin boundary through the cations on (1 1 1) in rock-salt TiN"], "definition": "A segregation energy is that of the cell with the guest at a site, less that with it at the reference, 7.4 Å from the fault's middle. A negative one means that the fault binds the guest. The crystal is mirrored across the boundary.", "method": "r²SCAN, with plane waves and PAW, in a fixed periodic cell of 252 sites, in which the faults lie 17 Å apart and the guest 9.0 Å from its images. The learned potential PET-MAD, which knows no charge, relaxed 12 starts, with the guest or its neighbours pushed off each site. r²SCAN relaxed every atom, from each ideal site, keeping each start's symmetry. The plane waves faded out smoothly about a cutoff of 510 eV, with Gaussian smearing of 0.2 eV, and energies are taken to zero width. It was relaxed on 3×3×1 k-points, and its energy is on 8×8×2. The DFT code's search for lower electronic states ran on each final structure, on the coarser mesh, and included magnetic ones. PBEsol and RPBE repeated the main sites as single points on r²SCAN's structures, at 480 and 480 eV. The structures were scaled by 0.993 for PBEsol and 1.010 for RPBE, which brings the pure host to that functional's own volume. There is no spin–orbit coupling, and no vibration or temperature. Neighbours are listed out to 2.58 Å, or to 1.22 times the nearest one's distance if that is more. The guest was also pushed 0.3 Å and relaxed again, at the twin's own site along the normal and both ways in the plane, and at the farthest site along the normal.", "known_errors": "These segregation energies haven't been checked against measurements. Wider or longer cells, or denser k-meshes, moved the energies of ten substitutional solutes in nonmagnetic elemental metals by 0.005 eV (5%) on average, and at most by 0.02. Larger cells weren't tried in compounds. A search with three times the starts and no symmetry changed one of 13 cases drawn at random, none of them an interstitial, by over 0.01 eV. That was Ni in TiN, by 0.06, which can leave its site in several directions. A metal's expansion is an estimate, corrected by the finer mesh's stress and a guessed stiffness, and can differ by 0.05 Å from its relaxed structure's.", "segregation_energy_on_the_site_nearest_the_fault's_middle_eV": {"r2SCAN": 0.127, "PBEsol": 0.118, "RPBE": 0.116}, "agreement": "The methods agree on the sign. They span 0.011, or 9% of their mean size.", "lowest_site_near_the_fault": {"height_ang": -2.48, "segregation_energy_eV": {"r2SCAN": -0.045, "PBEsol": -0.044, "RPBE": -0.041}}, "sites": [{"height_ang": 0.0, "segregation_energy_eV": {"r2SCAN": 0.127, "PBEsol": 0.118, "RPBE": 0.116}, "r2SCAN": {"without_the_guest": {"neighbours_ang": "6 N at 2.159", "bader_charge_e": 1.68}, "neighbours_ang": "6 N at 2.204", "move_off_the_site_ang": 0.0, "bader_charge_e": 1.7, "segregation_on_the_coarser_mesh_eV": 0.084}}, {"height_ang": -2.48, "segregation_energy_eV": {"r2SCAN": -0.045, "PBEsol": -0.044, "RPBE": -0.041}, "r2SCAN": {"without_the_guest": {"neighbours_ang": "3 N at 2.096, 3 N at 2.116", "bader_charge_e": 1.88}, "neighbours_ang": "3 N at 2.144, 3 N at 2.168", "move_off_the_site_ang": 0.01, "bader_charge_e": 1.79, "segregation_on_the_coarser_mesh_eV": -0.067}}, {"height_ang": -4.94, "segregation_energy_eV": {"r2SCAN": -0.002}, "r2SCAN": {"without_the_guest": {"neighbours_ang": "3 N at 2.113, 3 N at 2.126", "bader_charge_e": 1.82}, "neighbours_ang": "3 N at 2.157, 3 N at 2.164", "move_off_the_site_ang": 0.01, "bader_charge_e": 1.78, "segregation_on_the_coarser_mesh_eV": -0.026}}, {"height_ang": -7.37, "role": "the reference", "stands_at_eV": 0.0, "r2SCAN": {"without_the_guest": {"neighbours_ang": "3 N at 2.111, 3 N at 2.120", "bader_charge_e": 1.83}, "neighbours_ang": "6 N at 2.159", "move_off_the_site_ang": 0.01, "bader_charge_e": 1.78}}], "change_in_the_fault's_energy_for_each_percent_of_those_sites_mJ_per_m2": {"about": "It's an estimate for dilute guests spread at random, with no segregation. One part sums the energies on the 3 atomic planes of Ti nearest the fault, and is uncertain by about 0.3, from the reference alone. The other is from the fault's own stress, as each per cent changes the lattice by +0.054%, taken as alike along all axes.", "r2SCAN": 4.3, "its_parts": {"from_the_sites": 0.8, "from_the_lattice": 3.5}}, "relaxation_volume_at_the_reference_from_the_cell's_pressure_r2SCAN_ang3": 3.1, "clean_fault_r2SCAN": {"energy_mJ_per_m2": 437, "expansion_along_the_normal_ang": 0.09, "volume_for_each_site_ang3": 9.53}, "perfect_crystal_r2SCAN": {"space_group": "Fm-3m (225)", "unstrained_cell_to_which_the_indices_refer": {"a_ang": 4.232, "b_ang": 4.232, "c_ang": 4.232, "alpha": 90.0, "beta": 90.0, "gamma": 90.0}, "bulk_modulus_at_fixed_shape_and_sites_GPa": 296}, "structures_r2SCAN": {"about": "The atoms are those nearest the guest, in Å from it, with z along the fault's normal.", "cell_ang": [[8.978, 0.0, 0.0], [-4.489, 7.775, 0.0], [0.0, 0.0, 34.388]], "at_a_height_of_0.0_ang": ["Sc 0.000 0.000 0.000", "N -1.528 -0.882 -1.320", "N -1.528 -0.882 1.320", "N 0.000 1.764 -1.320", "N 0.000 1.764 1.320", "N 1.528 -0.882 -1.320", "N 1.528 -0.882 1.320", "Ti 1.503 2.617 0.000", "Ti -1.515 -2.610 0.000", "Ti 3.018 -0.007 0.000", "Ti 1.515 -2.610 0.000", "Ti -3.018 -0.007 0.000", "Ti -1.503 2.617 0.000", "Ti 1.499 0.865 -2.490", "Ti 1.499 0.865 2.490", "Ti 0.000 -1.731 -2.490", "Ti 0.000 -1.731 2.490", "Ti -1.499 0.865 -2.490", "Ti -1.499 0.865 2.490", "N 2.994 1.729 -1.297", "N 2.994 1.729 1.297", "N 0.000 -3.457 -1.297", "N 0.000 -3.457 1.297", "N -2.994 1.729 -1.297", "N -2.994 1.729 1.297", "N 0.000 0.000 -3.715", "N 0.000 0.000 3.715"], "at_the_reference": ["Sc 0.000 0.000 0.000", "N -1.527 -0.882 -1.246", "N 1.524 0.880 1.250", "N 0.000 1.763 -1.246", "N 0.000 -1.760 1.250", "N 1.527 -0.882 -1.246", "N -1.524 0.880 1.250", "Ti -1.503 -0.868 2.457", "Ti 0.000 1.736 2.457", "Ti 1.503 -0.868 2.457", "Ti 1.506 2.608 0.009", "Ti -1.505 -2.608 0.009", "Ti 3.011 0.000 0.009", "Ti 1.505 -2.608 0.009", "Ti -3.011 0.000 0.009", "Ti -1.506 2.608 0.009", "Ti 1.507 0.870 -2.465", "Ti 0.000 -1.740 -2.465", "Ti -1.507 0.870 -2.465", "N 2.994 1.729 -1.221", "N 0.000 -3.457 -1.221", "N -2.994 1.729 -1.221", "N 0.000 0.000 -3.668", "N 2.994 -1.729 1.227", "N 0.000 3.458 1.227", "N -2.994 -1.729 1.227", "N 0.000 0.000 3.686"]}, "run_times": ["r²SCAN relaxation of the perfect crystal, in the DFT code (2 atoms): 21 s on 8 vCPUs (AMD EPYC).", "a search of a boundary's structures on the learned potential PET-MAD (28 atoms): 35 s on 16 vCPUs (Intel Xeon).", "r²SCAN relaxation of a fault, with single points of it and of the perfect crystal, in the DFT code (28 atoms): 541 s on 16 vCPUs (AMD EPYC).", "a search of a guest's sites and forms on the learned potential PET-MAD (252 atoms): 65 s on 16 vCPUs (AMD EPYC).", "r²SCAN runs of the wide cell without a guest, in the DFT code, 2 runs (252 atoms): 113 to 843 s each on 16 vCPUs (AMD EPYC, Intel Xeon).", "r²SCAN relaxation and single point of a guest at one site, in the DFT code, 8 runs (252 atoms): 956 to 3,505 s each on 32 vCPUs (AMD EPYC, Intel Xeon).", "PBEsol search for the perfect crystal's volume, in the DFT code (2 atoms): 8 s on 8 vCPUs (AMD EPYC).", "PBEsol single points on r²SCAN's structures, in the DFT code, 3 runs (252 atoms): 1,494 to 2,046 s each on 16 vCPUs (Intel Xeon, Intel Xeon 6975P-C).", "RPBE search for the perfect crystal's volume, in the DFT code (2 atoms): 6 s on 8 vCPUs (AMD EPYC).", "RPBE single points on r²SCAN's structures, in the DFT code, 3 runs (252 atoms): 1,033 to 6,678 s each on 16 vCPUs (AMD EPYC, AMD EPYC 9755, Intel Xeon Platinum 8175M)."]}